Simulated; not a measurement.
{"property": "nucleation of a metal on a surface: a small cluster, flat against heaped", "metal": "Mn", "atoms": 6, "substrate": "a free monolayer of MoS₂, with one top S in 16 missing", "series": ["Mn clusters on a free monolayer of MoS₂, with one top S in 16 missing, by the number of atoms", "Clusters of 6 atoms on a free monolayer of MoS₂, with one top S in 16 missing, by the metal", "Clusters of 6 Mn atoms, by the substrate"], "slab": "The sheet has the bulk crystal's lattice, and one atom is held so that it can't drift. Its cell has 47 atoms.", "method": "Plane-wave PAW DFT, with a dipole correction, a 2×2 k-mesh and 0.03 eV of Gaussian smearing, from which the energies are extrapolated to none. r²SCAN+rVV10 (cutoff 510 eV) chose the structures. PBEsol (420 eV) and rev-vdW-DF2 (420 eV) relaxed those again wherever they give a value, with no wider search. All are on r²SCAN+rVV10's lattice. HSE06+D3(BJ) (420 eV) gives single points on r²SCAN+rVV10's structures. In the DFT code each final energy had a search for lower electronic states with collinear spins, which doesn't try every magnetic order. There is no spin–orbit, zero-point or thermal term, and no vibrations were calculated. The free atom is in each method's lowest state, which needn't be the real atom's.", "search": "The learned potentials PET-MAD-S v1.6.0 and PET-OMat-S v1.0.0 (with D3) and a third one relaxed 490 random, grown and altered starts, and any that split or came within 4.3 Å of its periodic image was dropped. r²SCAN+rVV10 at 450 eV on a 1×1 k-mesh shifted off Γ began to relax 23 of their low structures, and went on with 8, of which 4 had the full settings. A potential also chose some of the relaxations' steps, but every structure here ends on DFT's own forces (at most 0.06 eV/Å, or 0.08 in the other relaxed methods).", "definitions": "A cluster is heaped if an atom sits on top of others, or stands over 1.2 Å above one and clearly further from the slab, so an upright one counts. Any other is called flat, and can be tilted, puckered or even three-dimensional. Either may be a saddle. One under which a bond of the slab has parted counts apart, as reacted. Reactions, alloying and defects weren't searched for. But for their difference, the energies are of the lower of flat and heaped, and a positive binding is a gain.", "known_errors": "This method missed our own marks against measurements. In r²SCAN+rVV10, dimers' binding on metals had a median error of 47% (0.09 eV; always guessing the measured median gives 34%), too strong in 6 of 14, with the right sign in 10 of 11 changes over 0.1 eV. Lone atoms' binding, nearly all on metals, had a median error of 26% (0.53 eV; always guessing the measured median gives 15%), too strong in 21 of 26, with the right sign in 48 of 62 changes over 0.1 eV. Whether the flat cluster of six is the lower gave the observed wetting in 50 of 59 pairs, and wrongly said 'wets' in 9 and 'does not wet' in 0, while guessing that metals alone are wetted gets 50. No nitride, silica or passivated face was among these. A search of twice the effort from another seed, on 25 random pairs of this sort, ended over 0.1 eV lower for 8 of 129 structures and as much higher for 1 (by at most 1.2 eV, or 11% of that one's binding against free atoms). It found 6 forms that the first hadn't, and missed 3. With a denser mesh (and a metal one layer thicker) or a wider sheet, the binding per atom of 12 clusters of four against free atoms moved by at most 0.09 eV (2%). Heaped less flat moved by at most 0.11 eV (10% of its mean size), but for one case whose new search missed the lowest heap, by 2.0 eV.", "doubts": ["The lone adatom sits in the cell's one vacancy, so a binding against lone adatoms or smaller clusters sets one cluster on one vacancy against parts that each have their own. It's far weaker than the binding of an atom that arrives over the perfect sheet, and a negative value doesn't mean that the atoms repel.", "Some of these results are doubtful; see the notes after them."], "note": "Its flat form's atoms differ in height by 1.8 Å, so that form isn't a level layer.", "energies_eV": {"heaped less flat, for the whole cluster (positive if flat is lower)": {"r²SCAN+rVV10": -0.6, "rev-vdW-DF2": -1.04, "HSE06+D3(BJ)": -0.39}, "binding per atom, against lone adatoms": {"r²SCAN+rVV10": -1.08, "PBEsol": -0.74, "rev-vdW-DF2": -0.87, "HSE06+D3(BJ)": -1.44}, "binding of the last atom, against a lone adatom": {"r²SCAN+rVV10": -0.85, "PBEsol": -0.74, "rev-vdW-DF2": -1.01}, "binding per atom, against free atoms": {"r²SCAN+rVV10": 2.38, "PBEsol": 3.09, "rev-vdW-DF2": 2.5, "HSE06+D3(BJ)": 2.11}, "binding against two clusters, of 4 and 2 atoms": {"r²SCAN+rVV10": -0.46, "PBEsol": 0.28, "rev-vdW-DF2": -0.26, "HSE06+D3(BJ)": -1.08}, "binding against two clusters, of 3 and 3 atoms": {"r²SCAN+rVV10": -0.42, "PBEsol": 0.56, "rev-vdW-DF2": 0.04}}, "agreement_on_the_sign": {"heaped less flat, for the whole cluster (positive if flat is lower)": "all 3 methods agree", "binding per atom, against lone adatoms": "all 4 methods agree"}, "changes_of_form": ["In PBEsol the flat cluster became heaped.", "The methods' values for the flat cluster are of unlike magnetic states, whose atoms' moments sum to 0.4 μB in r²SCAN+rVV10, 2.3 μB in PBEsol, 6.4 μB in rev-vdW-DF2 and 0.3 μB in HSE06+D3(BJ)."], "structures_in_r²SCAN+rVV10": {"surface_cell_ang": [[12.69, 0.0], [-6.35, 10.99]], "flat": {"shape": "three-dimensional", "raised_atoms": 0, "distances_between_neighbours_ang": [2.51, 2.64, 2.7, 2.71, 2.79, 2.84, 2.87, 2.9, 2.93], "each_atom's_nearest_in_the_slab_ang": ["S 2.48, S 2.57, S 2.60", "S 2.46, S 2.58, S 2.59", "S 2.42, S 2.45, S 2.74", "S 2.63, S 2.97", "Mo 2.63, S 2.66, Mo 2.70, S 2.74, Mo 2.90", "S 2.40, S 2.60"], "heights_over_the_clean_slab's_highest_atom_but_H_ang": [1.71, 1.72, 1.67, 2.18, 0.33, 1.67], "largest_move_of_a_slab_atom_but_H_ang": 0.22, "bader_charge_e": 2.79, "atoms'_Hirshfeld_moments_muB": [4.4, 4.3, -4.6, -4.3, 4.1, -4.4], "moment_of_the_cell_muB": 0.0, "highest_filled_and_lowest_empty_level_on_the_mesh_from_the_vacuum_eV": [-3.96, -3.63], "binding_within_the_cluster_lifted_off_and_frozen_eV": 6.05, "binding_of_that_frozen_cluster_to_the_slab_eV": 7.66, "distance_to_its_periodic_image_ang": 7.0, "atoms_from_its_middle_ang": ["Mn -0.79 -2.34 0.17", "Mn -2.16 0.10 0.17", "Mn 2.07 -2.25 0.12", "Mn 0.44 0.02 0.63", "Mn 1.21 1.84 -1.22", "Mn -0.76 2.64 0.12"], "nearest_slab_atoms_ang": ["S -2.36 2.01 -1.55", "S 2.35 -0.54 -1.57", "S 0.79 -3.50 -1.54", "S -0.68 -0.65 -1.65", "S -2.35 -3.49 -1.52", "S -3.93 -0.73 -1.51", "S -0.73 4.69 -1.46", "Mo 2.45 2.94 -3.26", "Mo 0.85 0.17 -3.30", "S 3.92 2.02 -1.60", "S 3.97 -3.44 -1.46", "Mo -0.72 2.90 -3.09", "S 2.40 4.67 -1.58", "Mo 2.41 -2.53 -3.10", "Mo -2.37 0.17 -3.14", "Mo -0.79 -2.56 -3.15"]}, "heaped": {"shape": "three-dimensional", "raised_atoms": 1, "distances_between_neighbours_ang": [2.46, 2.54, 2.57, 2.58, 2.59, 2.6, 2.64, 2.7, 2.84, 2.85, 3.02, 3.06], "each_atom's_nearest_in_the_slab_ang": ["S 2.47, S 2.58", "Mo 2.62, Mo 2.66, Mo 2.79, S 2.92, S 2.96", "S 2.43, S 2.48", "S 2.39, S 2.53", "S 4.49", "S 2.41"], "heights_over_the_clean_slab's_highest_atom_but_H_ang": [1.95, 0.32, 1.65, 1.8, 3.37, 1.94], "largest_move_of_a_slab_atom_but_H_ang": 0.15, "bader_charge_e": 2.08, "atoms'_Hirshfeld_moments_muB": [4.4, 3.6, -4.1, -4.2, 4.8, -4.2], "moment_of_the_cell_muB": 0.0, "highest_filled_and_lowest_empty_level_on_the_mesh_from_the_vacuum_eV": [-4.02, -3.64], "binding_within_the_cluster_lifted_off_and_frozen_eV": 7.32, "binding_of_that_frozen_cluster_to_the_slab_eV": 6.99, "distance_to_its_periodic_image_ang": 8.8, "atoms_from_its_middle_ang": ["Mn 0.13 2.12 0.11", "Mn 0.00 -0.20 -1.52", "Mn 0.09 -2.26 -0.19", "Mn -1.99 0.57 -0.04", "Mn -0.17 -0.34 1.53", "Mn 1.93 0.11 0.10"], "nearest_slab_atoms_ang": ["S -3.13 -0.43 -1.89", "S 3.19 -0.43 -1.89", "S 1.63 -3.17 -1.84", "S 1.60 2.26 -1.87", "S -1.54 -3.16 -1.82", "S -1.53 2.27 -1.86", "Mo -1.57 0.51 -3.50", "Mo 1.63 0.50 -3.49", "Mo 0.03 -2.25 -3.42"]}}, "states_in_HSE06+D3(BJ)": {"flat": {"moment_of_the_cell_muB": 0.0, "highest_filled_and_lowest_empty_level_on_the_mesh_from_the_vacuum_eV": [-3.91, -3.34]}, "heaped": {"moment_of_the_cell_muB": 0.0, "highest_filled_and_lowest_empty_level_on_the_mesh_from_the_vacuum_eV": [-4.06, -3.38]}, "clean slab": {"band_edges_from_the_vacuum_on_a_3x3_mesh_through_Gamma_eV": [-6.25, -4.62]}, "D3's_part_of_heaped_less_flat_which_can_jump_with_coordination_eV": 0.25}, "lone_adatom": {"binding_against_the_free_atom_eV": {"r²SCAN+rVV10": 3.46, "PBEsol": 3.83, "rev-vdW-DF2": 3.38, "HSE06+D3(BJ)": 3.55}, "in_r²SCAN+rVV10": {"each_atom's_nearest_in_the_slab_ang": ["Mo 2.65, Mo 2.65, Mo 2.66"], "heights_over_the_clean_slab's_highest_atom_but_H_ang": [0.27], "largest_move_of_a_slab_atom_but_H_ang": 0.1, "bader_charge_e": 0.67, "atoms'_Hirshfeld_moments_muB": [4.1], "moment_of_the_cell_muB": 3.0, "highest_filled_and_lowest_empty_level_on_the_mesh_from_the_vacuum_eV": [-5.57, -4.26]}}, "free_atom's_unpaired_electrons": {"r²SCAN+rVV10": 5.0, "PBEsol": 5.0, "rev-vdW-DF2": 5.0, "HSE06+D3(BJ)": 5.0}, "clean_slab_in_r²SCAN+rVV10": {"band_edges_from_the_vacuum_on_a_3x3_mesh_through_Gamma_eV": [-6.02, -4.85]}, "other_runs": "Those of the lone adatom, the clean slab and the other references are in this pair's record of two atoms, and each smaller cluster's in its own.", "notes_on_the_results": {"doubts": ["With 3 and 5 Mn a reacted structure lies lower in r²SCAN+rVV10, so the intact ones that the energies use are only metastable.", "The program questioned the state or energy of the flat cluster in r²SCAN+rVV10 (unconfirmed_state), the flat cluster in HSE06+D3(BJ) (dispersion_reference_change, unconfirmed_state) and the heaped cluster in PBEsol (unconfirmed_state)."]}, "run_times": ["relaxations with a learned potential, and not DFT, 5 runs (53 atoms): 1 to 19 s each on one shared H100.", "search for a cluster's structures on the learned potential PET-MAD-S v1.6.0 (53 atoms): 267 s on 8 vCPUs (Intel Xeon).", "search for a cluster's structures on the learned potential PET-OMat-S v1.0.0 (53 atoms): 302 s on 8 vCPUs (AMD EPYC).", "r²SCAN+rVV10 points of a first look at a cluster, in the DFT code, 9 runs (53 atoms): 12 to 19 s each on one H100.", "r²SCAN+rVV10 points of a first look at a cluster (first steps chosen on PET-MAD-S v1.6.0, corrected to them), in the DFT code, 9 runs (53 atoms): 20 to 34 s each on one H100.", "r²SCAN+rVV10 points of a first look at a cluster (first steps chosen on PET-OMat-S v1.0.0, corrected to them), in the DFT code, 5 runs (53 atoms): 19 to 24 s each on one H100.", "r²SCAN+rVV10 points that relax a cluster, in the DFT code, 2 runs (53 atoms): 18 s each on one H100.", "r²SCAN+rVV10 points that relax a cluster (first steps chosen on PET-OMat-S v1.0.0, corrected to them), in the DFT code, 3 runs (53 atoms): 20 to 34 s each on one H100.", "r²SCAN+rVV10 points that relax a cluster (first steps chosen on PET-MAD-S v1.6.0, corrected to them), in the DFT code, 3 runs (53 atoms): 38 to 41 s each on one H100.", "r²SCAN+rVV10 points that relax a cluster, with the search for lower states, in the DFT code (53 atoms): 84 s on one H100.", "r²SCAN+rVV10 points that relax a cluster, with the search for lower states (first steps chosen on PET-OMat-S v1.0.0, corrected to them), in the DFT code, 2 runs (53 atoms): 40 to 145 s each on one H100.", "r²SCAN+rVV10 points that relax a cluster, with the search for lower states (first steps chosen on PET-MAD-S v1.6.0, corrected to them), in the DFT code (53 atoms): 49 s on one H100.", "PBEsol points that relax a cluster, with the search for lower states (first steps chosen on PET-OMat-S v1.0.0, corrected to them), in the DFT code (53 atoms): 66 s on one H100.", "rev-vdW-DF2 points that relax a cluster, with the search for lower states (first steps chosen on PET-OMat-S v1.0.0, corrected to them), in the DFT code (53 atoms): 74 s on one H100.", "rev-vdW-DF2 points that relax a cluster, with the search for lower states, in the DFT code (53 atoms): 20 s on one H100.", "HSE06+D3(BJ) single point of a cluster on its slab, with the search for lower states, in the DFT code, 2 runs (53 atoms): 73 to 93 s each on one H100.", "r²SCAN+rVV10 single points of a cluster lifted off its slab, with the search for lower states, in the DFT code, 2 runs (6 atoms): 22 to 31 s each on one H100.", "PBEsol points that relax a cluster, with the search for lower states (first steps chosen on PET-MAD-S v1.6.0, corrected to them), in the DFT code (53 atoms): 90 s on one H100.", "PBEsol points that relax a cluster, with the search for lower states, in the DFT code (53 atoms): 46 s on one H100.", "rev-vdW-DF2 points that relax a cluster, with the search for lower states (first steps chosen on PET-MAD-S v1.6.0, corrected to them), in the DFT code (53 atoms): 55 s on one H100."]}